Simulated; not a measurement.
{"material": "Fm-3m PtSn₂(111) on R-3 MgTiO₃(0001)", "family": "metals on semiconductors and insulators", "design": {"substrate": "MgTiO3", "film": "PtSn2", "fit": 1}, "method": "One abrupt interface between two stoichiometric slabs in vacuum, at 0 K, with the film strained to the substrate. Indices are on the axes of each space group's standard setting. Each crystal was relaxed beforehand in r²SCAN+rVV10 in VASP. The learned potential PET-MAD ranked its faces and endings, and with D3 chose the arrangement, and but for magnetic metals and some other magnets set the film's thinning and inner displacements and each slab's far face, which DFT holds as they are. r²SCAN+rVV10 in our DFT code (PAW, 480 eV, dipole correction) relaxed up to 6 Å on each side of the interface, and the same atoms of each slab alone, for up to three pairs of endings. The values are those of the pair with the highest work of separation less the cost of its two cuts, which is the potential's less what the bare slabs gain in DFT. Band edges are those of the unstrained bulk crystals in HSE06, plus any spin–orbit shift from r²SCAN in VASP, lined up by the atoms' potentials in each slab's middle, and followed to the interface along any field there.", "check_against_measurements": {"summary": "The barriers were compared with published measurements on 249 pairs, whatever face was measured and with a pair's two barriers related by its measured gap, and were 0.45 eV off for electrons and 0.53 for holes (root mean square), with the largest misses on wide gaps. Their differences between two substrates under one metal beat predicting none, though for electrons only narrowly without the gaps of over 5 eV, but those between two metals on one substrate didn't: they were 0.44 eV off against 0.38, though 70% of those measured at 0.2 eV or more had the right sign. The works were compared with those of 62 pairs, mostly from liquid drops on ceramics or glass and then raised by 28% (the median by which the solid metals' calculated surface energies exceed their liquids' measured surface tensions), and were 0.76 J/m² too high on average, most of all on nitrides, SiC and diamond, and their differences were worse than predicting none (1.04 against 0.54 J/m²). The dipole is unchecked. Where two metals' barriers were calculated to differ by 0.65 eV or more, the measured difference was typically a third of that, so a ranking of metals is the calculation's, and may not hold in real contacts. The 25 electron barriers that were calculated at 0.6 eV or less, with 1.5 eV or more for holes, were 0.5 eV too low on average. About a fifth of the library was added after this comparison: most of its magnets, ordered alloys and semimetals, every crystal of over 24 atoms, and those with Pr, Nd or a noble gas. Eleven electron barriers with those metals, seven of them Cr's, were then 0.77 eV off, or 0.43 without Cr on BN, which was 2.2 eV too low. Three more were stopped unfinished.", "properties": {"electron barrier": {"bar": "missed, with an error in a change of substrate of 0.63 eV, against a bar of 0.40 and 1.31 for predicting no change", "least_change_taken_as_resolved": "0.65 eV"}, "hole barrier": {"bar": "missed, with an error in a change of substrate of 0.80 eV, against a bar of 0.40 and 1.71 for predicting no change", "least_change_taken_as_resolved": "0.8 eV"}}, "failed": {"a barrier's change between two metals on one substrate": "an error of 0.44 eV, against a bar of 0.40 and 0.38 for predicting no change", "work of separation": "an error in a change of 1.04 J/m², against a bar of 0.45 and 0.54 for predicting no change"}}, "known_limit": "Against measurements of liquid metals on crystals with a gap, this method's works of separation did worse than predicting no change. They are those of ideal, clean faces, and can be many times the measured ones, above all on diamond, SiC and nitrides. Our DFT code often warns that a k-mesh, which is shifted off Γ, lacks the crystal's symmetry. For 107 bulk crystals with that warning, the HSE06 gaps were within 0.1 eV of VASP's. Its effect on the slabs is untested.", "warnings": ["Nothing tests how far the two crystals would react in time, or whether this interface could be grown. Other faces, endings or oxygen contents can give very different values."], "caution": "Some of these results are doubtful; see the notes after them.", "substrate": {"formula": "MgTiO3", "space_group": "R-3", "lattice_lengths_A": [5.045, 5.045, 13.805], "face": "(0001)", "cells_in_the_ending": 1, "outer_planes_before_relaxing": "Mg, O₃ at 0.9 Å, Ti at 1.7 Å, Ti at 2.3 Å", "on_the_relaxed_bare_face": "each element's outermost atom lies at a depth of 0.0 Å for Mg, 0.3 Å for O and 1.1 Å for Ti", "hse06_gap_eV": 5.27, "r2scan_rvv10_gap_without_spin_orbit_coupling_eV": 4.02, "spin_orbit_coupling_included": false, "bare_ionisation_energy_eV": 6.84, "bare_electron_affinity_eV": 1.58}, "film": {"formula": "PtSn2", "space_group": "Fm-3m", "lattice_lengths_A": [6.455, 6.455, 6.455], "face": "(111)", "cells_in_the_ending": 1, "outer_planes_before_relaxing": "Sn, Pt at 0.9 Å, Sn at 1.9 Å", "on_the_relaxed_bare_face": "each element's outermost atom lies at a depth of 0.0 Å for Sn and 1.2 Å for Pt", "note": "The lattice lengths are the unstrained crystal's, and the bare levels the strained film's.", "bare_work_function_eV": 4.31}, "fit": "4 cells of PtSn₂(111) on 3 of MgTiO₃(0001), with [1-10] along [10-10], in 66.1 Å² and 168 atoms; the film is strained by −4.3% and −4.3% in the plane and +6.1% along its normal", "values": {"electron_barrier_eV": 1.36, "hole_barrier_eV": 3.91, "work_of_separation_J_per_m2": 0.63, "shortest_distance_across_A": 2.62, "interface_dipole_eV": 1.37}, "standard_errors": {}, "definitions": {"electron_barrier_eV": "The substrate's conduction edge less the Fermi level.", "hole_barrier_eV": "The Fermi level less the substrate's valence edge.", "work_of_separation_J_per_m2": "The energy to part the interface into two relaxed slabs, with the film still strained.", "shortest_distance_across_A": "The shortest distance between an atom of the substrate and one of the film.", "interface_dipole_eV": "How far joining raises the film's levels against the substrate's, from where a common vacuum level puts them."}, "search": ["the learned potential PET-MAD, with D3's dispersion, relaxed 32 placings, and has a work of separation of 0.74 J/m² for this one", "MgTiO₃ ends, before relaxing and in one cell of its face, in Mg, O₃ at 0.9 Å, Ti at 1.7 Å, Ti at 2.3 Å", "PtSn₂ ends, before relaxing and in one cell of its face, in Sn, Pt at 0.9 Å, Sn at 1.9 Å"], "other_endings": [], "bonding": "shortest distance across 2.62 Å (Sn–O, the film's atom first); contacts within 1.17 times their covalent radii and 0.7 Å of both atoms' shortest: Sn–Mg 1.5 per nm² at 2.68 Å, Pt–Mg 1.5 per nm² at 2.70 Å", "structure": {"cell_A": [[0.0, 8.738, 0.0], [-7.567, -4.369, 0.0], [0.0, 0.0, 46.08]], "symbols": "Mg O O O Ti Ti O O O Mg Mg O O O Ti Ti O O O Mg Mg O O O Ti Ti O O O Mg Mg O O O Ti Ti O O O Mg Mg O O O Ti Ti O O O Mg Mg O O O Ti Ti O O O Mg Mg O O O Ti Ti O O O Mg Mg O O O Ti Ti O O O Mg Mg O O O Ti Ti O O O Mg Mg O O O Ti Ti O O O Mg Mg O O O Ti Ti O O O Mg Mg O O O Ti Ti O O O Mg Sn Pt Sn Sn Pt Sn Sn Pt Sn Sn Pt Sn Sn Pt Sn Sn Pt Sn Sn Pt Sn Sn Pt Sn Sn Pt Sn Sn Pt Sn Sn Pt Sn Sn Pt Sn Sn Pt Sn Sn Pt Sn Sn Pt Sn Sn Pt Sn", "substrate_atoms": 120, "positions_from_the_learned_potential_A": [[-5.05, -0.0, 6.61], [-3.41, 2.73, 6.94], [-0.98, 1.59, 6.94], [-3.18, 0.05, 6.94], [-5.05, 2.91, 7.76], [-2.53, 1.46, 8.27], [-4.2, 1.59, 9.13], [-6.61, 2.84, 9.13], [-4.32, 4.31, 9.13], [-2.52, 4.37, 10.08], [-5.04, 2.91, 10.63], [-0.84, 1.29, 11.55], [-3.51, 0.08, 11.55], [-3.22, 2.99, 11.55], [-2.52, 1.46, 12.35], [-2.52, 4.37, 12.97], [-1.68, 0.17, 13.77], [-4.06, 1.37, 13.77], [-1.83, 2.83, 13.77], [-5.04, 2.91, 14.66], [-2.52, 1.46, 15.26], [-5.89, 4.2, 16.15], [-3.51, 3.0, 16.15], [-5.74, 1.54, 16.15], [-5.04, 0.0, 16.95], [-5.04, 2.91, 17.57], [-6.73, 3.08, 18.37], [-4.06, 4.28, 18.37], [-4.35, 1.37, 18.37], [-2.52, 1.44, 19.28], [-5.04, 0.0, 19.86], [-3.31, 2.87, 20.86], [-0.88, 1.41, 20.91], [-3.2, 0.08, 20.78], [-5.05, 2.87, 21.73], [-2.53, 1.46, 22.18], [-4.2, 1.58, 22.94], [-6.6, 2.78, 23.06], [-4.36, 4.32, 22.96], [-2.52, 4.37, 22.38], [-0.0, -0.0, 6.61], [-5.94, -1.64, 6.94], [-3.5, 5.96, 6.94], [-5.71, 4.42, 6.94], [-0.0, 2.91, 7.76], [-5.05, -2.91, 8.27], [-6.72, -2.78, 9.13], [-1.57, 2.84, 9.13], [-6.85, -0.06, 9.13], [-5.05, 0.0, 10.08], [-0.0, 2.91, 10.63], [-3.36, 5.66, 11.55], [-6.03, 4.45, 11.55], [-5.74, -1.37, 11.55], [-5.04, 5.82, 12.35], [-5.04, -0.0, 12.97], [-4.2, 4.53, 13.77], [-6.58, -3.0, 13.77], [-4.35, -1.54, 13.77], [-0.0, 2.91, 14.66], [-5.04, 5.82, 15.26], [-0.84, 4.2, 16.15], [-6.03, -1.37, 16.15], [-0.7, 1.54, 16.15], [-7.57, 4.37, 16.95], [-0.0, 2.91, 17.57], [-1.68, 3.08, 18.37], [-6.58, -0.08, 18.37], [-6.87, -2.99, 18.37], [-5.06, -2.9, 19.28], [-7.57, -4.37, 19.73], [-5.89, -1.63, 20.78], [-3.42, 5.8, 20.86], [-5.9, 4.42, 20.91], [-7.52, -1.44, 21.74], [-5.04, -2.91, 22.18], [-6.67, -2.74, 23.07], [-1.56, 2.8, 22.96], [-6.83, -0.06, 22.94], [-5.04, -0.0, 23.73], [-2.53, 4.37, 6.61], [-0.89, 7.1, 6.94], [-6.02, 1.59, 6.94], [-0.66, 4.42, 6.94], [-2.53, -1.46, 7.76], [-0.0, 5.82, 8.27], [-1.67, 5.96, 9.13], [-4.09, -1.53, 9.13], [-1.8, -0.06, 9.13], [-0.0, 0.0, 10.08], [-2.52, -1.46, 10.63], [-5.89, 1.29, 11.55], [-0.98, 4.45, 11.55], [-0.7, 7.36, 11.55], [-7.57, 1.46, 12.35], [-0.0, 8.74, 12.97], [-6.73, 0.17, 13.77], [-1.54, 5.74, 13.77], [-6.87, 2.83, 13.77], [-2.52, 7.28, 14.66], [-7.57, 1.46, 15.26], [-3.36, -0.17, 16.15], [-0.98, 7.37, 16.15], [-3.22, 5.91, 16.15], [-2.52, 4.37, 16.95], [-2.52, 7.28, 17.57], [-4.2, -1.29, 18.37], [-1.54, -0.08, 18.37], [-1.83, 5.74, 18.37], [-7.55, 1.46, 19.29], [-2.52, 4.37, 19.7], [-0.78, 7.27, 20.91], [-6.03, 1.55, 20.78], [-0.82, 4.43, 20.86], [-2.55, -1.43, 21.73], [-7.56, 1.45, 22.18], [-1.64, 5.99, 22.96], [-4.1, -1.52, 22.94], [-1.86, -0.04, 23.07], [-7.57, -4.37, 22.43], [-7.55, 4.37, 39.47], [-1.24, 6.55, 38.3], [-6.29, 2.19, 37.39], [-1.24, 6.55, 35.52], [-6.29, 2.18, 34.48], [-7.55, 4.37, 33.43], [-6.29, 2.18, 31.58], [-7.55, 4.37, 30.57], [-1.25, 6.53, 29.49], [-7.55, 4.37, 27.74], [-1.22, 6.56, 26.71], [-6.33, 2.31, 25.53], [-7.55, 0.0, 39.47], [-1.24, 2.19, 38.3], [-6.29, -2.18, 37.39], [-1.24, 2.19, 35.52], [-6.29, -2.18, 34.48], [-7.55, -0.0, 33.43], [-6.29, -2.18, 31.58], [-7.54, -0.0, 30.54], [-1.26, 2.2, 29.49], [-7.49, -0.01, 27.6], [-1.24, 2.16, 26.71], [-6.38, -2.29, 25.53], [-3.77, 6.55, 39.47], [-5.03, 4.37, 38.3], [-2.5, 4.37, 37.39], [-5.03, 4.37, 35.52], [-2.5, 4.37, 34.48], [-3.77, 6.55, 33.43], [-2.51, 4.37, 31.58], [-3.77, 6.56, 30.54], [-5.01, 4.37, 29.49], [-3.79, -2.14, 27.61], [-5.05, 4.38, 26.71], [-2.5, 4.37, 25.68], [-3.77, 2.19, 39.47], [-5.03, 0.0, 38.3], [-2.5, 0.0, 37.39], [-5.03, 0.0, 35.52], [-2.5, -0.0, 34.48], [-3.77, 2.18, 33.43], [-2.51, -0.0, 31.58], [-3.77, 2.18, 30.54], [-5.03, -0.0, 29.47], [-3.8, 2.14, 27.61], [-5.02, -0.0, 26.41], [-2.37, -0.03, 25.53]], "relaxed_positions_A": [[-5.05, -0.0, 6.61], [-3.41, 2.73, 6.94], [-0.98, 1.59, 6.94], [-3.18, 0.05, 6.94], [-5.05, 2.91, 7.76], [-2.53, 1.46, 8.27], [-4.2, 1.59, 9.13], [-6.61, 2.84, 9.13], [-4.32, 4.31, 9.13], [-2.52, 4.37, 10.08], [-5.04, 2.91, 10.63], [-0.84, 1.29, 11.55], [-3.51, 0.08, 11.55], [-3.22, 2.99, 11.55], [-2.52, 1.46, 12.35], [-2.52, 4.37, 12.97], [-1.68, 0.17, 13.77], [-4.06, 1.37, 13.77], [-1.83, 2.83, 13.77], [-5.04, 2.91, 14.66], [-2.52, 1.46, 15.26], [-5.89, 4.2, 16.15], [-3.51, 3.0, 16.15], [-5.74, 1.54, 16.15], [-5.04, 0.0, 16.95], [-5.04, 2.91, 17.57], [-6.73, 3.08, 18.37], [-4.06, 4.28, 18.37], [-4.35, 1.37, 18.37], [-2.53, 1.44, 19.3], [-5.05, -0.0, 19.89], [-3.38, 2.75, 20.77], [-0.88, 1.42, 20.9], [-3.2, 0.06, 20.78], [-5.01, 2.88, 21.71], [-2.54, 1.44, 22.17], [-4.19, 1.58, 22.97], [-6.61, 2.76, 23.08], [-4.35, 4.32, 22.91], [-2.52, 4.37, 23.42], [-0.0, -0.0, 6.61], [-5.94, -1.64, 6.94], [-3.5, 5.96, 6.94], [-5.71, 4.42, 6.94], [-0.0, 2.91, 7.76], [-5.05, -2.91, 8.27], [-6.72, -2.78, 9.13], [-1.57, 2.84, 9.13], [-6.85, -0.06, 9.13], [-5.05, 0.0, 10.08], [-0.0, 2.91, 10.63], [-3.36, 5.66, 11.55], [-6.03, 4.45, 11.55], [-5.74, -1.37, 11.55], [-5.04, 5.82, 12.35], [-5.04, 0.0, 12.97], [-4.2, 4.53, 13.77], [-6.58, -3.0, 13.77], [-4.35, -1.54, 13.77], [0.0, 2.91, 14.66], [-5.04, 5.82, 15.26], [-0.84, 4.2, 16.15], [-6.03, -1.37, 16.15], [-0.7, 1.54, 16.15], [-7.57, 4.37, 16.95], [0.0, 2.91, 17.57], [-1.68, 3.08, 18.37], [-6.58, -0.08, 18.37], [-6.87, -2.99, 18.37], [-5.05, -2.9, 19.29], [-7.57, -4.37, 19.74], [-5.91, -1.63, 20.77], [-3.5, 5.91, 20.76], [-5.9, 4.41, 20.89], [-7.56, -1.41, 21.71], [-5.05, -2.89, 22.16], [-6.67, -2.74, 23.06], [-1.57, 2.81, 22.91], [-6.85, -0.06, 22.96], [-5.05, -0.01, 23.75], [-2.53, 4.37, 6.61], [-0.89, 7.1, 6.94], [-6.02, 1.59, 6.94], [-0.66, 4.42, 6.94], [-2.53, -1.46, 7.76], [-0.0, 5.82, 8.27], [-1.67, 5.96, 9.13], [-4.09, -1.53, 9.13], [-1.8, -0.06, 9.13], [-0.0, 0.0, 10.08], [-2.52, -1.46, 10.63], [-5.89, 1.29, 11.55], [-0.98, 4.45, 11.55], [-0.7, 7.36, 11.55], [-7.57, 1.46, 12.35], [0.0, 8.74, 12.97], [-6.73, 0.17, 13.77], [-1.54, 5.74, 13.77], [-6.87, 2.83, 13.77], [-2.52, 7.28, 14.66], [-7.57, 1.46, 15.26], [-3.36, -0.17, 16.15], [-0.98, 7.37, 16.15], [-3.22, 5.91, 16.15], [-2.52, 4.37, 16.95], [-2.52, 7.28, 17.57], [-4.2, -1.29, 18.37], [-1.54, -0.08, 18.37], [-1.83, 5.74, 18.37], [-7.55, 1.45, 19.3], [-2.52, 4.37, 19.86], [-0.79, 7.27, 20.9], [-6.02, 1.56, 20.78], [-0.7, 4.44, 20.76], [-2.57, -1.48, 21.71], [-7.54, 1.44, 22.17], [-1.65, 5.98, 22.91], [-4.1, -1.54, 22.96], [-1.87, -0.03, 23.08], [-7.57, -4.38, 22.46], [-7.49, 4.48, 39.7], [-1.18, 6.66, 38.52], [-6.23, 2.29, 37.61], [-1.19, 6.66, 35.75], [-6.23, 2.29, 34.71], [-7.49, 4.48, 33.65], [-6.23, 2.29, 31.81], [-7.49, 4.48, 30.83], [-1.21, 6.62, 29.73], [-7.56, 4.37, 27.99], [-1.22, 6.58, 26.98], [-6.35, 2.36, 25.66], [-7.49, 0.11, 39.7], [-1.18, 2.29, 38.52], [-6.23, -2.07, 37.61], [-1.19, 2.29, 35.75], [-6.23, -2.08, 34.71], [-7.49, 0.11, 33.65], [-6.23, -2.08, 31.81], [-7.48, 0.11, 30.75], [-1.21, 2.29, 29.74], [-7.43, -0.01, 27.77], [-1.24, 2.12, 27.02], [-6.41, -2.32, 25.65], [-3.71, 6.66, 39.7], [-4.97, 4.48, 38.52], [-2.45, 4.48, 37.61], [-4.97, 4.48, 35.75], [-2.45, 4.48, 34.71], [-3.71, 6.66, 33.65], [-2.45, 4.48, 31.81], [-3.71, 6.67, 30.75], [-4.95, 4.46, 29.74], [-3.84, -2.08, 27.77], [-5.09, 4.37, 27.02], [-2.51, 4.37, 26.1], [-3.71, 2.29, 39.7], [-4.97, 0.11, 38.52], [-2.45, 0.11, 37.61], [-4.97, 0.11, 35.75], [-2.45, 0.11, 34.71], [-3.71, 2.29, 33.65], [-2.45, 0.11, 31.81], [-3.71, 2.29, 30.79], [-4.97, 0.1, 29.71], [-3.84, 2.08, 27.78], [-5.04, -0.01, 26.45], [-2.34, -0.02, 25.66]], "largest_force_eV_per_A": 0.039}, "notes_on_the_results": {"warnings": ["The joined cell has rearranged, moving an atom of Mg in MgTiO₃ by 1.4 Å, and another search could end elsewhere."]}, "run_times": ["structure search with the learned potential PET-MAD and D3 (168 atoms): 332 s on 16 vCPUs (AMD EPYC).", "r²SCAN+rVV10 potentials and edges of a bulk crystal in our DFT code (10 atoms): 5 s on 16 vCPUs (AMD EPYC).", "HSE06 band edges of a bulk crystal in our DFT code (10 atoms): 7 s on 16 vCPUs (AMD EPYC).", "r²SCAN+rVV10 relaxation of a slab in our DFT code, 3 runs (48 to 168 atoms): 64 to 3,399 s each on 16 vCPUs (AMD EPYC, Intel Xeon).", "r²SCAN+rVV10 single point of a slab in our DFT code, 3 runs (48 to 168 atoms): 96 to 663 s each on 16 vCPUs (Intel Xeon)."]}